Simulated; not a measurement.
{"reaction": "Ru(EtCp)(dmpd) + SiH4 → Ru(SiH3)(dmpd) + EtCpH", "what": "Silylation in the gas: the SiH3 of SiH4 takes the place of EtCp on Ru, and that leaves with its H.", "abbreviations": {"dmpd": "2,4-dimethylpentadienyl, C7H11", "EtCpH": "1-ethylcyclopentadiene, C7H10", "EtCp": "ethylcyclopentadienyl, C7H9"}, "about": "One reaction of two uncharged molecules in the gas. The first is a precursor for atomic layer or chemical vapour deposition, a fragment of one or the product of its earlier exchanges, and the other a co-reactant, etchant, by-product or radical that it may meet. Such reactions run where doses overlap, and are only analogues of those on a surface. The reaction was listed by rule, so the same pair may react faster in another way, and its molecules may never have been made. Each is taken as a monomer, though some, such as BH3 and many of Al's, dimerise. Formulas show which atoms are joined, and no multiple bonds.", "method": {"program": "PySCF 2.15.1, in Gaussian basis sets with density fitting. Elements beyond Kr have scalar-relativistic core potentials, and lighter ones no relativity.", "search": "The learned potential OrbMol-v2 searched each molecule's shapes, conformers and spins. It sought the path from random guesses with the bonds half made, and by drawing the free molecules together, and followed each saddle down on both sides. Isomers of one complex are taken to interconvert freely.", "structures": "The lowest few forms of each molecule and the lowest path's saddles were relaxed in ωB97X-D3(BJ), in def2-TZVP with def2-SVP on C and H. So were that path's intermediates, and the reactants' complex and the deepest one where the potential binds them by over 34 kJ/mol, in one whole spin. That functional also gave the harmonic vibrations (by finite differences), the dipoles, the Mayer bond orders and the Hirshfeld charges, whose free atoms are spherical, spin-restricted Hartree–Fock ones.", "energies": "Single points on those structures in def2-TZVPD, with no counterpoise correction. ωB97M-V is the main method, and each molecule has the spin that is lowest in it. Open shells are unrestricted, and so is a singlet saddle, pair's complex or molecule with a partly filled d shell, where ωB97X-D3(BJ) finds that lower. Those states were tested for stability only in that functional, from which the others start. The d⁰ molecules of Cr, Ru and Os were tested too, unless a doubt says otherwise, but are taken as open shells only where all four functionals prefer that by 8 kJ/mol or more, since exact exchange favours it. Other singlet molecules are restricted and untested. r²SCAN has no exact exchange, and usually puts barriers too low. Spin–orbit coupling is left out, but for the levels of free O, OH and halogen atoms, which are from separate first-order PBE0 runs in our DFT code.", "thermal_terms": "Ideal gases at 1 bar, of rigid rotors with unscaled harmonic vibrations, each in one conformer. The entropy of modes under about 100 cm⁻¹ is damped by Grimme's formula. All the methods share these terms.", "rates": "Transition-state theory from the free reactants over each saddle, with Eckart's tunnelling. That is in series with their meeting, as hard spheres 5 Å across, and with the products' parting, by detailed balance with such a meeting (or for a single product, with its falling apart at kT/h). They're forward rates, in the limit of high pressure, with any complex in a steady state. An error of 10 kJ/mol changes one eightfold at 300 °C. The shared entropies' error can be tenfold too, and isn't in the spread."}, "known_errors": ["Against measurements on small molecules, ωB97M-V missed three of our five marks. Its reaction enthalpies are off by 7 kJ/mol on average (8%) in 27 cases with no transition metal, which passed, and by 20 (24%) in 14 with one, which missed. Its 16 rates of abstraction are off threefold on average, which passed. Its 12 other rates are off twentyfold, and their changes between like cases by 106%, which missed. The worst are its only two of transition metals: Ti(NMe2)4 with NH3 is ten million times too slow, for no known reason, and Fe(CO)4 with H2, which changes spin, 20,000 times too fast. Its 20 activation energies are off by 7 kJ/mol (42%), which missed. In that order CCSD(T), which lacks that Ti case, is off by 6%, 16%, elevenfold, eightfold and 21%. Four more cases have no calculated rate. Nearly all the rates are of silanes and germanes, and none is of Mo, W, Ru, Rh or Ir, nor of an exchange between centres, a silylation, an addition to an oxo or a transfer of O.", "In 47 random cases with a rate, most of them small, a separate search from other random starts gave one over ten times higher in 1 (2%), by 300,000 times, and over ten times lower in 2.", "DFT refines only the potential's lowest saddle for a stage, unless that fails. "], "molecules": {"Ru(EtCp)(dmpd)": {"spin": "singlet", "reacting_bonds": ["Ru–C 2.18 Å, order 0.47; summed over that group's 5 donor atoms, 2.23"], "charges_e": ["Ru +0.34"], "dipole_D": 1.03, "symmetry_number": 1}, "SiH4": {"spin": "singlet", "reacting_bonds": ["H–Si 1.48 Å, order 0.96"], "dipole_D": 0.0, "symmetry_number": 12}, "Ru(SiH3)(dmpd)": {"search": "This form is from a further search, which started from a like molecule's form. It's 14 kJ/mol under the first search's in ωB97M-V, from which the path was sought.", "spin": "singlet", "reacting_bonds": ["Ru–Si 2.24 Å, order 1.01"], "charges_e": ["Ru +0.23"], "dipole_D": 2.09, "symmetry_number": 1}, "EtCpH": {"spin": "singlet", "reacting_bonds": ["H–C 1.11 Å, order 0.92"], "dipole_D": 0.76, "symmetry_number": 1}}, "reaction_enthalpy_at_298_K_kJ_mol": {"ωB97M-V": 254.1, "PW6B95-D3(BJ)": 249.0, "PBE0-D3(BJ)": 240.2, "r²SCAN-D4": 237.1, "range": "17.0 kJ/mol, 7% of their mean size", "signs": "agree"}, "of_which_zero_point_kJ_mol": 1.2, "reaction_entropy_at_298_K_J_mol_K": 62.6, "ωB97M-V_reaction_free_energy_at_1_bar_kJ_mol": {"100 °C": 230.7, "200 °C": 224.5, "300 °C": 218.3, "400 °C": 212.1}, "paths": [{"whole_spin": "singlet", "tries": 104, "path": "The lowest found. A lower one may exist.", "stages": [{"saddle_between": "the reactants' complex and the products' complex, by descents on the potential, whose saddle is like this one", "imaginary_mode_cm-1": "722i", "enthalpy_over_the_free_reactants_at_298_K_kJ_mol": {"ωB97M-V": 136.4, "PW6B95-D3(BJ)": 138.6, "PBE0-D3(BJ)": 119.5, "r²SCAN-D4": 116.0, "range": "22.6 kJ/mol, 18% of their mean size", "signs": "agree"}, "of_which_zero_point_kJ_mol": 1.6, "entropy_at_298_K_J_mol_K": -150.6, "parting": ["Ru–C 2.09 Å, order 0.57; summed over that group's 5 donor atoms, 1.65", "H–Si 2.24 Å, order 0.15"], "forming": ["Ru–Si 2.36 Å, order 0.82", "H–C 1.69 Å, order 0.31"], "other_bonds_between_the_two": ["Ru–H 1.64 Å, order 0.52"], "charge_on_the_first_reactants_atoms_e": 0.19, "structure_Å": "Ru 0.00 0.00 0.00; C -0.51 -1.36 1.58; H -0.59 -2.43 1.34; H -1.34 -1.00 2.18; C 0.83 -0.90 1.82; C 1.97 -1.89 1.85; H 2.11 -2.27 2.88; H 2.93 -1.44 1.53; H 1.75 -2.75 1.21; C 1.15 0.49 1.84; H 2.21 0.74 1.92; C 0.27 1.56 1.47; C -1.13 1.33 1.28; H -1.68 2.16 0.82; H -1.72 0.77 2.01; C 0.88 2.91 1.15; H 0.88 3.55 2.05; H 0.29 3.42 0.38; H 1.92 2.81 0.80; C -1.23 -0.02 -5.20; H -0.52 -0.70 -5.68; H -1.73 0.57 -5.98; H -1.99 -0.63 -4.69; C -0.52 0.89 -4.20; H -1.25 1.56 -3.72; H 0.19 1.56 -4.73; C 0.22 0.15 -3.12; C 0.92 0.84 -1.99; H 1.22 1.89 -2.04; C 1.65 -0.16 -1.26; H 2.59 -0.02 -0.72; C 0.94 -1.37 -1.53; H 1.27 -2.36 -1.20; C 0.21 -1.16 -2.81; H -0.32 -1.95 -3.35; Si -2.09 -0.74 -0.81; H -2.62 -0.13 -2.07; H -3.18 -0.50 0.19; H -0.60 0.85 -1.26; H -2.13 -2.21 -1.07"}], "lowest_complexes_found": [{"what": "the products' complex", "enthalpy_over_the_free_reactants_at_298_K_kJ_mol": {"ωB97M-V": 7.5, "PW6B95-D3(BJ)": 8.2, "PBE0-D3(BJ)": -5.8, "r²SCAN-D4": 0.2, "range": "14.0 kJ/mol, of values near zero", "signs": "differ"}, "entropy_at_298_K_J_mol_K": -166.3, "parting": ["Ru–C 2.13 Å, order 0.54; summed over that group's 5 donor atoms, 2.25", "H–Si 2.57 Å, order 0.00"], "forming": ["Ru–Si 2.37 Å, order 0.84", "H–C 1.10 Å, order 0.94"], "other_bonds_between_the_two": ["C–Si 2.72 Å, order 0.14"], "charge_on_the_first_reactants_atoms_e": 0.15}]}], "rates": {"°C": [200, 300], "log10_rate_constant_cm3_per_molecule_and_s": {"PW6B95-D3(BJ)": [-41.2, -33.7, -28.9, -25.6], "PBE0-D3(BJ)": [-39.9, -32.8, -28.1, -24.8], "r²SCAN-D4": [-39.5, -32.4, -27.8, -24.6]}, "ωB97M-V_log10_chance_per_collision": [-32.5, -25.0, -20.1, -16.7], "ωB97M-V_limited_at_300_°C_by": "the products' parting, so this is only a ceiling, and the need to line up can make the real rate far lower", "ωB97M-V_tunnelling_factor_at_the_highest_saddle": [1.0, 1.0, 1.0, 1.0]}, "doubts": ["Some of these results are doubtful; see the notes after them."], "notes_on_the_results": {"doubts": ["On the potential the singlet saddle's descent towards the reactants stops in a strained form, about 115 kJ/mol over them. The way between the two wasn't sought, so the barrier may be higher.", "In the product an atom bridges the metal and a Si (Si–H 1.69 Å, order 0.55), which its formula doesn't show."]}, "run_times": ["search over shapes, conformers and spins, with the learned potential OrbMol-v2 (35 atoms): 311 s on 16 vCPUs (AMD EPYC).", "ωB97X-D3(BJ) relaxations and vibrations, and single points in four functionals, in PySCF, 3 runs (23 to 35 atoms): 1,146 to 7,988 s each on 16 vCPUs (AMD EPYC, Intel Xeon).", "search over shapes, conformers and spins, with the learned potential OrbMol-v2, 3 runs (5 to 23 atoms): 13 to 131 s each on 4 vCPUs (AMD EPYC, Intel Xeon).", "ωB97X-D3(BJ) relaxations and vibrations, and single points in four functionals, in PySCF, 2 runs (5 to 17 atoms): 24 to 633 s each on 4 vCPUs (AMD EPYC).", "search for a reaction's path, with the learned potential OrbMol-v2 (40 atoms): 3,758 s on 16 vCPUs (AMD EPYC).", "ωB97X-D3(BJ) saddle search and vibrations, and single points in four functionals, in PySCF (40 atoms): 8,430 s on 16 vCPUs (AMD EPYC).", "ωB97X-D3(BJ) relaxation of a complex, its vibrations, and single points in four functionals, in PySCF (40 atoms): 14,110 s on 16 vCPUs (AMD EPYC)."]}